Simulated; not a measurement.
{"material": "Pna2₁ ZnSiN₂(010) on Fm-3m ZrO₂(110)", "family": "junctions of semiconductors and insulators", "design": {"substrate": "ZrO2 Fm-3m", "film": "ZnSiN2", "fit": 1}, "method": "One abrupt interface between two stoichiometric slabs in vacuum, at 0 K, with the film strained to the substrate. Indices are on the axes of each space group's standard setting. Each crystal was relaxed beforehand in r²SCAN+rVV10 in VASP. The learned potential PET-MAD ranked its faces and endings, and with D3 chose the arrangement, and but for magnetic metals and some other magnets set the film's thinning and inner displacements and each slab's far face, which DFT holds as they are. r²SCAN+rVV10 in our DFT code (PAW, 480 eV, dipole correction) relaxed up to 6 Å on each side of the interface, and the same atoms of each slab alone, for up to three pairs of endings. The values are those of the pair with the highest work of separation less the cost of its two cuts, which is the potential's less what the bare slabs gain in DFT. Band edges are those of the unstrained bulk crystals in HSE06, plus any spin–orbit shift from r²SCAN in VASP, lined up by the atoms' potentials in each slab's middle, and followed to the interface along any field there.", "check_against_measurements": {"summary": "The valence offsets were compared with published measurements on 103 pairs, whatever face was measured, and the conduction offsets on 40, many of them derived from measured gaps. They were 0.91 and 0.93 eV off (root mean square). Half of the valence offsets were within 0.38 eV, but 19 missed by over 1 eV, and the worst by 3.9 eV. Sorted afterwards, those with a face that is said to be made neutral by a partly filled plane, or with a warning of a field, did no better than predicting no change, and those with a gap of over 6 eV were about 1.2 eV off. The work and the dipole are unchecked. About a fifth of the library was added after this comparison: most of its magnets, ordered alloys and semimetals, every crystal of over 24 atoms, and those with Pr, Nd or a noble gas.", "properties": {"valence offset": {"bar": "missed, with a mean error in a change of 0.92 eV, against a bar of 0.35 and 1.76 for predicting no change", "least_change_taken_as_resolved": "0.95 eV"}, "conduction offset": {"bar": "missed, with a mean error in a change of 0.70 eV, against a bar of 0.35 and 1.42 for predicting no change", "least_change_taken_as_resolved": "0.95 eV"}}}, "known_limit": "Our DFT code often warns that a k-mesh, which is shifted off Γ, lacks the crystal's symmetry. For 107 bulk crystals with that warning, the HSE06 gaps were within 0.1 eV of VASP's. Its effect on the slabs is untested.", "warnings": ["Nothing tests how far the two crystals would react in time, or whether this interface could be grown. Other faces, endings or oxygen contents can give very different values."], "caution": "Some of these results are doubtful; see the notes after them.", "substrate": {"formula": "ZrO2", "space_group": "Fm-3m", "lattice_lengths_A": [5.081, 5.081, 5.081], "face": "(110)", "cells_in_the_ending": 1, "outer_planes_before_relaxing": "ZrO₂, ZrO₂ at 1.8 Å", "on_the_relaxed_bare_face": "each element's outermost atom lies at a depth of 0.0 Å for O and 0.3 Å for Zr", "hse06_gap_eV": 5.0, "r2scan_rvv10_gap_without_spin_orbit_coupling_eV": 3.89, "spin_orbit_coupling_included": true, "bare_ionisation_energy_eV": 6.53, "bare_electron_affinity_eV": 1.54}, "film": {"formula": "ZnSiN2", "space_group": "Pna2_1", "lattice_lengths_A": [5.229, 6.244, 5.019], "face": "(010)", "cells_in_the_ending": 1, "outer_planes_before_relaxing": "ZnSiN, N at 0.3 Å, ZnSiN at 1.7 Å, N at 1.9 Å", "on_the_relaxed_bare_face": "each element's outermost atom lies at a depth of 0.0 Å for N, 0.3 Å for Zn and 0.5 Å for Si", "note": "The lattice lengths are the unstrained crystal's, and the bare levels the strained film's.", "hse06_gap_eV": 4.88, "r2scan_rvv10_gap_without_spin_orbit_coupling_eV": 3.86, "spin_orbit_coupling_included": true, "bare_ionisation_energy_eV": 7.32, "bare_electron_affinity_eV": 2.44}, "fit": "2 cells of ZnSiN₂(010) on 3 of ZrO₂(110), with [001] along [001], in 54.8 Å² and 195 atoms; the film is strained by +3.1% and +1.2% in the plane and −1.3% along its normal", "values": {"valence_offset_eV": 1.59, "conduction_offset_eV": 1.48, "work_of_separation_J_per_m2": 2.05, "shortest_distance_across_A": 1.62, "interface_dipole_eV": 2.38, "alignment": "staggered (type II), with the lower conduction edge in ZrO₂ and the higher valence edge in ZnSiN₂"}, "standard_errors": {}, "definitions": {"valence_offset_eV": "The film's valence edge less the substrate's.", "conduction_offset_eV": "The film's conduction edge less the substrate's.", "work_of_separation_J_per_m2": "The energy to part the interface into two relaxed slabs, with the film still strained.", "shortest_distance_across_A": "The shortest distance between an atom of the substrate and one of the film.", "interface_dipole_eV": "How far joining raises the film's levels against the substrate's, from where a common vacuum level puts them."}, "search": ["the learned potential PET-MAD, with D3's dispersion, relaxed 32 placings of 2 pairs of endings, and has a work of separation of 2.12 J/m² for this one", "ZrO₂ ends, before relaxing and in one cell of its face, in ZrO₂, ZrO₂ at 1.8 Å", "ZnSiN₂ ends, before relaxing and in one cell of its face, in ZnSiN, N at 0.3 Å, ZnSiN at 1.7 Å, N at 1.9 Å"], "other_endings": ["in the same DFT with ZnSiN₂ ending in another arrangement of the same planes, which ranks 0.46 J/m² behind: valence offset +0.75 eV, conduction offset +0.63 eV, dipole +1.52 eV and work of separation 1.68 J/m², with a bare ionisation energy of 7.30 eV for ZnSiN₂ and Si–O nearest across (its joined cell's furthest atom, of O, moved 1.48 Å; less sure, for a rearranged joined cell and the start of a reaction or of mixing)"], "bonding": "shortest distance across 1.62 Å (Si–O, the film's atom first); contacts within 1.17 times their covalent radii and 0.7 Å of both atoms' shortest: Si–O 3.7 per nm² at 1.62–1.69 Å, Zn–O 1.8 per nm² at 2.18 Å, N–Zr 3.7 per nm² at 2.18–2.22 Å, Zn–Zr 1.8 per nm² at 2.84 Å", "structure": {"cell_A": [[0.0, 5.081, 0.0], [-10.778, 0.0, 0.0], [0.0, 0.0, 50.4]], "symbols": "Zr O O Zr O O Zr O O Zr O O Zr O O Zr O O Zr O O Zr O O Zr O O Zr O O Zr O O Zr O O Zr O O Zr O O Zr O O Zr O O Zr O O Zr O O Zr O O Zr O O Zr O O Zr O O Zr O O Zr O O Zr O O Zr O O Zr O O Zr O O Zr O O Zr O O Zr O O Zr O O Zr O O N Si Zn N N Zn Si N N Si Zn N N Zn Si N N Si Zn N N Zn Si N N Si Zn N N Zn Si N N Si Zn N N Zn Si N N Si Zn N N Zn Si N N Si Zn N N Zn Si N N Si Zn N N Zn Si N N Si Zn N N Zn Si N N Si Zn N N Zn Si N N Si Zn N N Zn Si N N Si Zn N N Zn Si N", "substrate_atoms": 99, "positions_from_the_learned_potential_A": [[-7.18, 5.08, 6.77], [-5.39, 1.23, 6.51], [-5.39, 3.86, 6.51], [-5.39, 2.54, 8.16], [-7.18, 3.8, 8.34], [-7.18, 1.27, 8.35], [-7.19, 0.0, 10.21], [-5.39, 1.27, 10.14], [-5.39, 3.82, 10.14], [-5.39, 2.54, 11.93], [-7.19, 3.81, 11.93], [-7.19, 1.27, 11.93], [-7.19, 0.0, 13.72], [-5.39, 1.27, 13.72], [-5.39, 3.81, 13.72], [-5.39, 2.54, 15.52], [-7.19, 3.81, 15.52], [-7.19, 1.27, 15.52], [-7.19, 0.0, 17.32], [-5.39, 1.27, 17.32], [-5.39, 3.81, 17.32], [-5.39, 2.54, 19.11], [-7.19, 3.81, 19.11], [-7.19, 1.27, 19.11], [-7.2, 0.01, 20.8], [-5.33, 1.22, 20.88], [-5.52, 3.76, 20.93], [-5.45, 2.39, 22.65], [-7.2, 3.64, 23.26], [-7.2, 1.18, 22.55], [-7.08, 0.06, 24.61], [-5.46, 1.31, 24.39], [-5.23, 4.18, 25.45], [-3.59, 5.08, 6.77], [-1.8, 1.23, 6.51], [-1.8, 3.86, 6.51], [-1.79, 2.54, 8.16], [-3.59, 3.8, 8.34], [-3.59, 1.27, 8.35], [-3.59, 0.0, 10.21], [-1.8, 1.27, 10.14], [-1.8, 3.82, 10.14], [-1.8, 2.54, 11.93], [-3.59, 3.81, 11.93], [-3.59, 1.27, 11.93], [-3.59, 0.0, 13.72], [-1.8, 1.27, 13.72], [-1.8, 3.81, 13.72], [-1.8, 2.54, 15.52], [-3.59, 3.81, 15.52], [-3.59, 1.27, 15.52], [-3.59, 0.0, 17.32], [-1.8, 1.27, 17.32], [-1.8, 3.81, 17.32], [-1.8, 2.54, 19.11], [-3.59, 3.81, 19.11], [-3.59, 1.27, 19.11], [-3.57, 0.01, 20.9], [-1.8, 1.14, 20.86], [-1.82, 3.72, 21.03], [-1.98, 2.65, 22.84], [-3.98, 3.88, 22.91], [-3.56, 1.34, 22.68], [-3.56, 0.12, 24.55], [-1.92, 1.62, 24.79], [-1.78, 4.39, 23.78], [-10.78, 5.08, 6.77], [-8.98, 1.23, 6.51], [-8.98, 3.86, 6.51], [-8.98, 2.54, 8.16], [-10.78, 3.8, 8.34], [-10.78, 1.27, 8.35], [-0.0, 0.0, 10.21], [-8.98, 1.27, 10.14], [-8.98, 3.82, 10.14], [-8.98, 2.54, 11.93], [0.0, 3.81, 11.93], [0.0, 1.27, 11.93], [0.0, 0.0, 13.72], [-8.98, 1.27, 13.72], [-8.98, 3.81, 13.72], [-8.98, 2.54, 15.52], [0.0, 3.81, 15.52], [0.0, 1.27, 15.52], [0.0, 0.0, 17.32], [-8.98, 1.27, 17.32], [-8.98, 3.81, 17.32], [-8.98, 2.54, 19.11], [0.0, 3.81, 19.11], [0.0, 1.27, 19.11], [-0.02, 0.0, 20.92], [-9.06, 1.21, 20.92], [-8.8, 3.7, 20.89], [-8.95, 2.48, 22.67], [-10.2, 4.31, 22.78], [-0.13, 1.74, 22.69], [-0.13, 0.43, 24.39], [-8.88, 1.22, 24.4], [-10.42, 4.03, 25.51], [-10.68, 4.4, 43.89], [-1.34, 3.78, 43.4], [-10.71, 1.2, 43.61], [-1.68, 2.15, 43.52], [-7.76, 4.67, 42.37], [-9.61, 3.85, 42.29], [-7.82, 1.34, 42.19], [-9.51, 1.81, 42.03], [-1.43, 1.79, 40.79], [-10.5, 1.31, 40.65], [-1.56, 3.86, 40.59], [-10.43, 4.64, 40.5], [-9.81, 2.1, 39.26], [-7.9, 1.32, 39.11], [-9.74, 3.86, 39.11], [-8.04, 4.34, 38.95], [-10.74, 4.34, 37.74], [-1.66, 3.86, 37.57], [-10.6, 1.32, 37.57], [-1.73, 2.1, 37.42], [-7.74, 4.65, 36.18], [-9.66, 3.87, 36.04], [-7.82, 1.32, 36.03], [-9.52, 1.8, 35.87], [-1.43, 1.8, 34.65], [-10.51, 1.32, 34.49], [-1.58, 3.87, 34.48], [-10.43, 4.65, 34.33], [-9.81, 2.1, 33.11], [-7.9, 1.32, 32.96], [-9.74, 3.86, 32.94], [-8.04, 4.34, 32.78], [-10.74, 4.34, 31.58], [-1.66, 3.86, 31.38], [-10.61, 1.31, 31.43], [-1.73, 2.1, 31.26], [-7.75, 4.64, 30.02], [-9.68, 3.86, 29.88], [-7.82, 1.31, 29.92], [-9.52, 1.78, 29.79], [-1.42, 1.84, 28.49], [-10.5, 1.33, 28.38], [-1.59, 3.94, 28.1], [-10.42, 4.66, 28.17], [-9.71, 2.12, 27.1], [-8.04, 1.23, 27.12], [-9.57, 3.81, 26.86], [-7.95, 4.42, 26.56], [-5.29, 4.4, 43.89], [-6.73, 3.78, 43.4], [-5.32, 1.2, 43.61], [-7.07, 2.15, 43.52], [-2.37, 4.67, 42.37], [-4.22, 3.85, 42.29], [-2.43, 1.34, 42.19], [-4.12, 1.81, 42.03], [-6.82, 1.79, 40.79], [-5.12, 1.31, 40.65], [-6.95, 3.86, 40.59], [-5.04, 4.64, 40.5], [-4.42, 2.1, 39.26], [-2.52, 1.32, 39.11], [-4.35, 3.86, 39.11], [-2.66, 4.34, 38.95], [-5.35, 4.34, 37.74], [-7.05, 3.86, 37.57], [-5.21, 1.32, 37.57], [-7.12, 2.1, 37.42], [-2.35, 4.65, 36.18], [-4.27, 3.87, 36.04], [-2.43, 1.32, 36.03], [-4.13, 1.8, 35.87], [-6.82, 1.8, 34.65], [-5.12, 1.32, 34.49], [-6.96, 3.87, 34.48], [-5.04, 4.65, 34.33], [-4.42, 2.1, 33.11], [-2.51, 1.32, 32.96], [-4.35, 3.86, 32.94], [-2.66, 4.34, 32.78], [-5.35, 4.34, 31.58], [-7.04, 3.86, 31.41], [-5.2, 1.31, 31.41], [-7.11, 2.1, 31.29], [-2.34, 4.64, 29.98], [-4.26, 3.86, 29.87], [-2.43, 1.32, 29.87], [-4.13, 1.79, 29.76], [-6.81, 1.83, 28.55], [-5.11, 1.32, 28.36], [-6.95, 3.87, 28.26], [-5.11, 4.65, 28.22], [-4.37, 2.14, 27.06], [-2.53, 1.41, 26.88], [-4.39, 3.83, 26.87], [-2.84, 4.51, 26.52]], "relaxed_positions_A": [[-7.18, 5.08, 6.77], [-5.39, 1.23, 6.51], [-5.39, 3.86, 6.51], [-5.39, 2.54, 8.16], [-7.18, 3.8, 8.34], [-7.18, 1.27, 8.35], [-7.19, 0.0, 10.21], [-5.39, 1.27, 10.14], [-5.39, 3.82, 10.14], [-5.39, 2.54, 11.93], [-7.19, 3.81, 11.93], [-7.19, 1.27, 11.93], [-7.19, 0.0, 13.72], [-5.39, 1.27, 13.72], [-5.39, 3.81, 13.72], [-5.39, 2.54, 15.52], [-7.19, 3.81, 15.52], [-7.19, 1.27, 15.52], [-7.19, 0.0, 17.32], [-5.39, 1.27, 17.32], [-5.39, 3.81, 17.32], [-5.39, 2.54, 19.11], [-7.19, 3.81, 19.11], [-7.19, 1.27, 19.11], [-7.2, 0.01, 20.83], [-5.32, 1.2, 20.88], [-5.53, 3.73, 20.92], [-5.43, 2.4, 22.64], [-7.2, 3.7, 23.21], [-7.19, 1.23, 22.51], [-7.07, 0.03, 24.63], [-5.48, 1.32, 24.38], [-5.23, 4.18, 25.43], [-3.59, 5.08, 6.77], [-1.8, 1.23, 6.51], [-1.8, 3.86, 6.51], [-1.79, 2.54, 8.16], [-3.59, 3.8, 8.34], [-3.59, 1.27, 8.35], [-3.59, 0.0, 10.21], [-1.8, 1.27, 10.14], [-1.8, 3.82, 10.14], [-1.8, 2.54, 11.93], [-3.59, 3.81, 11.93], [-3.59, 1.27, 11.93], [-3.59, 0.0, 13.72], [-1.8, 1.27, 13.72], [-1.8, 3.81, 13.72], [-1.8, 2.54, 15.52], [-3.59, 3.81, 15.52], [-3.59, 1.27, 15.52], [-3.59, 0.0, 17.32], [-1.8, 1.27, 17.32], [-1.8, 3.81, 17.32], [-1.8, 2.54, 19.11], [-3.59, 3.81, 19.11], [-3.59, 1.27, 19.11], [-3.56, 0.01, 20.93], [-1.8, 1.1, 20.82], [-1.82, 3.68, 21.03], [-1.96, 2.72, 22.91], [-3.98, 3.93, 22.9], [-3.54, 1.4, 22.67], [-3.58, 0.18, 24.57], [-1.9, 1.68, 24.83], [-1.78, 4.48, 23.79], [-10.78, 5.08, 6.77], [-8.98, 1.23, 6.51], [-8.98, 3.86, 6.51], [-8.98, 2.54, 8.16], [-10.78, 3.8, 8.34], [-10.78, 1.27, 8.35], [-0.0, 0.0, 10.21], [-8.98, 1.27, 10.14], [-8.98, 3.82, 10.14], [-8.98, 2.54, 11.93], [0.0, 3.81, 11.93], [0.0, 1.27, 11.93], [0.0, 0.0, 13.72], [-8.98, 1.27, 13.72], [-8.98, 3.81, 13.72], [-8.98, 2.54, 15.52], [0.0, 3.81, 15.52], [0.0, 1.27, 15.52], [0.0, 0.0, 17.32], [-8.98, 1.27, 17.32], [-8.98, 3.81, 17.32], [-8.98, 2.54, 19.11], [0.0, 3.81, 19.11], [0.0, 1.27, 19.11], [-0.03, -0.0, 20.95], [-9.06, 1.2, 20.91], [-8.81, 3.7, 20.88], [-8.96, 2.48, 22.66], [-10.23, 4.28, 22.79], [-0.15, 1.71, 22.68], [-0.12, 0.49, 24.45], [-8.87, 1.22, 24.37], [-10.44, 4.02, 25.47], [-10.69, 4.4, 43.88], [-1.35, 3.77, 43.39], [-10.72, 1.19, 43.6], [-1.68, 2.14, 43.51], [-7.77, 4.66, 42.36], [-9.61, 3.84, 42.28], [-7.83, 1.33, 42.19], [-9.51, 1.8, 42.02], [-1.44, 1.78, 40.78], [-10.51, 1.31, 40.64], [-1.57, 3.85, 40.58], [-10.43, 4.63, 40.5], [-9.82, 2.1, 39.25], [-7.91, 1.31, 39.1], [-9.75, 3.85, 39.1], [-8.05, 4.34, 38.94], [-10.74, 4.33, 37.73], [-1.66, 3.85, 37.57], [-10.6, 1.31, 37.56], [-1.73, 2.1, 37.41], [-7.74, 4.64, 36.18], [-9.66, 3.86, 36.03], [-7.83, 1.31, 36.02], [-9.52, 1.8, 35.86], [-1.44, 1.8, 34.64], [-10.52, 1.31, 34.49], [-1.58, 3.86, 34.47], [-10.44, 4.64, 34.32], [-9.82, 2.1, 33.1], [-7.91, 1.32, 32.95], [-9.75, 3.85, 32.94], [-8.05, 4.34, 32.77], [-10.75, 4.33, 31.56], [-1.67, 3.85, 31.38], [-10.61, 1.3, 31.42], [-1.74, 2.1, 31.25], [-7.75, 4.63, 30.01], [-9.68, 3.85, 29.87], [-7.83, 1.31, 29.91], [-9.52, 1.77, 29.75], [-1.42, 1.83, 28.49], [-10.51, 1.31, 28.36], [-1.6, 3.93, 28.12], [-10.43, 4.64, 28.14], [-9.77, 2.08, 27.02], [-8.05, 1.22, 27.12], [-9.6, 3.78, 26.84], [-7.97, 4.4, 26.52], [-5.3, 4.4, 43.88], [-6.74, 3.77, 43.39], [-5.33, 1.19, 43.6], [-7.07, 2.14, 43.51], [-2.38, 4.66, 42.36], [-4.22, 3.84, 42.28], [-2.44, 1.33, 42.19], [-4.13, 1.8, 42.02], [-6.83, 1.78, 40.78], [-5.12, 1.31, 40.64], [-6.96, 3.85, 40.58], [-5.04, 4.63, 40.5], [-4.43, 2.1, 39.25], [-2.52, 1.31, 39.1], [-4.36, 3.85, 39.1], [-2.66, 4.34, 38.94], [-5.35, 4.33, 37.73], [-7.05, 3.85, 37.57], [-5.21, 1.31, 37.56], [-7.12, 2.1, 37.41], [-2.35, 4.64, 36.18], [-4.27, 3.86, 36.03], [-2.44, 1.31, 36.02], [-4.13, 1.8, 35.86], [-6.83, 1.8, 34.64], [-5.13, 1.31, 34.49], [-6.97, 3.86, 34.47], [-5.05, 4.64, 34.32], [-4.43, 2.1, 33.1], [-2.52, 1.32, 32.95], [-4.36, 3.85, 32.94], [-2.66, 4.34, 32.77], [-5.36, 4.33, 31.56], [-7.05, 3.85, 31.4], [-5.2, 1.3, 31.41], [-7.11, 2.1, 31.27], [-2.34, 4.64, 29.97], [-4.27, 3.85, 29.87], [-2.44, 1.31, 29.87], [-4.14, 1.78, 29.74], [-6.82, 1.82, 28.53], [-5.11, 1.31, 28.33], [-6.96, 3.86, 28.27], [-5.11, 4.64, 28.19], [-4.37, 2.12, 27.02], [-2.52, 1.42, 26.9], [-4.39, 3.81, 26.85], [-2.85, 4.51, 26.49]], "largest_force_eV_per_A": 0.058}, "notes_on_the_results": {"warnings": ["The joined cell has rearranged, moving an atom of O in ZrO₂ by 1.8 Å, and another search could end elsewhere.", "The crystals have begun to react or mix, and the values include that. These atoms have lost at least half of their shortest bonds to their own crystal, and are bonded to the other: 1 O of ZrO₂ (from Zr to Si)."]}, "run_times": ["structure search with the learned potential PET-MAD and D3 (195 atoms): 567 s on 16 vCPUs (Intel Xeon).", "r²SCAN+rVV10 potentials and edges of a bulk crystal in our DFT code, 2 runs (3 to 16 atoms): 3 to 5 s each on 16 vCPUs (AMD EPYC).", "HSE06 band edges of a bulk crystal in our DFT code, 2 runs (3 to 16 atoms): 7 to 12 s each on 16 vCPUs (Intel Xeon).", "r²SCAN+rVV10 relaxation of a slab in our DFT code, 5 runs (96 to 195 atoms): 55 to 607 s each on 16 vCPUs (AMD EPYC).", "r²SCAN+rVV10 single point of a slab in our DFT code, 5 runs (96 to 195 atoms): 49 to 114 s each on 16 vCPUs (AMD EPYC, Intel Xeon)."]}